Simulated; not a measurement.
{"formula": "BaTa3Se6", "space_group": "P6_3/mcm", "property": "plasma frequency and Fermi velocity", "method": {"name": "r²SCAN+rVV10", "program": "The DFT code and BoltzTraP2 26.3.1", "known_error": "In our tests on 28 metals, its plasma frequencies missed the measured ones by 13% in the median and were mostly too high, most of all in the magnets Fe and FeSn, at 1.7 and 2.6 times the measured."}, "notes": ["BoltzTraP2 interpolated the bands from 108 irreducible k-points. The sums over the Fermi surface are at 300 K, without spin–orbit coupling. The plasma frequency is Drude's, unscreened. All electrons are taken to have one mean free path λ, which isn't calculated. Correlations that make electrons heavier are left out."], "values": {"plasma_frequency_eV": 1.95, "rms_fermi_velocity_1e5_m_per_s": 3.08, "resistivity_times_mean_free_path_1e-16_ohm_m2": 40.2, "lowest_plasma_frequency_eV": 1.19, "highest_plasma_frequency_eV": 2.24, "resistivity_times_mean_free_path_along_best_axis_1e-16_ohm_m2": 30.8, "resistivity_times_mean_free_path_along_worst_axis_1e-16_ohm_m2": 104}, "structure": {"cell": {"a": 6.023, "c": 16.471}, "sites": [["Ba", "2b", 0, 0, 0], ["Ta", "2a", 0, 0, 0.25], ["Ta", "4c", "1/3", "2/3", 0.25], ["Se", "12k", 0.3381, 0, 0.1499]], "relaxed_in": "r²SCAN+rVV10", "starting_structure": "a guess, made by putting other elements into another crystal's structure, and relaxing or resizing it with learned potentials"}, "ground_state": {"method": "r²SCAN+rVV10", "program": "dft", "energy_above_hull_meV_per_atom": 0, "magnetic_order": "none"}, "notes_on_the_results": {"notes": ["The plasma frequency is 2.24 eV in the ab plane and 1.19 along c, with a root mean square of 1.95. On their own k-mesh, these sums have 0.40 states per eV and atom at the Fermi level.", "The resistivity times λ is 30.8 × 10⁻¹⁶ Ω m² in the ab plane and 104 along c, with a harmonic mean of 40.2."]}, "run_times": {"this_property": ["r²SCAN+rVV10 single point with band energies, 5 runs (20 atoms, 147 k-points): from 22 s (bands at 20 k-points) to 2.0 min (bands at 320 k-points) on 16 vCPUs (Intel Xeon), summing to 5.3 min.", "BoltzTraP2, band interpolation and Boltzmann transport, 3 runs (20 atoms, 6 bands): from 3 s (48 irreducible k-points) to 4 s (108 irreducible k-points) on 4 vCPUs (AMD EPYC), summing to 11 s.", "Together these used 86 vCPU-minutes."]}}